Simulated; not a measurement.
{"formula": "Gd5As2O10F", "space_group": "P1", "property": "band gap", "method": {"name": "HSE06, without phonons or spin–orbit coupling", "program": "dft", "known_error": "In our tests on crystals other than halides to which it gave 4 to 6 eV, HSE06 missed 14 measured band gaps by 0.4 eV on average, nearly always too narrow, and 28 edges of absorption by as much, either way."}, "notes": ["Whether the gap is direct is judged in the zone of the magnetic cell, which is twice as large as the crystal's primitive cell and folds its bands.", "HSE06 with spin–orbit coupling isn't set up here for magnets.", "The remaining notes are on the crystal's structure and ground state.", "r²SCAN can choose the wrong magnetic order, or give one to a crystal that really has none."], "values": {"band_gap_eV": 5.0, "gap_type": "indirect", "least_direct_gap_eV": 5.06, "band_gap_with_spin_orbit_eV": null}, "structure": {"cell": {"a": 5.618, "b": 6.461, "c": 8.921, "alpha": 111.41, "beta": 91.09, "gamma": 114.12}, "sites": [["Gd", "1a", 0, 0, 0], ["Gd", "1a", 0.0186, 0.9747, 0.5749], ["Gd", "1a", 0.2643, 0.4608, 0.4115], ["Gd", "1a", 0.5121, 0.9754, 0.2873], ["Gd", "1a", 0.7685, 0.4798, 0.1593], ["As", "1a", 0.3146, 0.5704, 0.8968], ["As", "1a", 0.732, 0.402, 0.6857], ["O", "1a", 0.1366, 0.6877, 0.0429], ["O", "1a", 0.1461, 0.7423, 0.3776], ["O", "1a", 0.1924, 0.2557, 0.8648], ["O", "1a", 0.3757, 0.2196, 0.1994], ["O", "1a", 0.433, 0.2651, 0.535], ["O", "1a", 0.6113, 0.7007, 0.0469], ["O", "1a", 0.6507, 0.7416, 0.3815], ["O", "1a", 0.8805, 0.7148, 0.7069], ["O", "1a", 0.8949, 0.2222, 0.2242], ["O", "1a", 0.9052, 0.2731, 0.5437], ["F", "1a", 0.6787, 0.1109, 0.9269]], "relaxed_in": "r²SCAN", "starting_structure": "a guess, made by putting other elements into another crystal's structure, and relaxing or resizing it with learned potentials"}, "ground_state": {"method": "r²SCAN", "program": "dft", "energy_above_hull_meV_per_atom": 0, "band_gap_eV": 4.04, "magnetic_order": "antiferromagnetic"}, "run_times": {"this_property": ["HSE06 single point with band energies (36 atoms, 16 k-points, bands at 7 k-points, spin-polarised): 2.5 min on 32 vCPUs (Intel Xeon)."]}}